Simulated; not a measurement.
{"film": "amorphous In–Ga–Zn oxide (In:Ga:Zn = 5:1:3)", "defect": "one F in place of an O", "series": "F atoms in place of O in amorphous In–Ga–Zn oxide (In:Ga:Zn = 5:1:3), from site to site", "method": "Plane-wave PAW DFT in our DFT code, at the one k-point (¼, ¼, ¼) and at the film's own fixed lattice. r²SCAN found the structures, with the middle of a smooth cutoff at 330 eV in the searches and then at 540 eV. HSE06, DD-PBE0 and HISS are single points at those structures, at 510 eV. DD-PBE0 has 1/ε∞ = 0.255 of exact exchange, by the film's calculated ε∞, and HISS is a double range-separated hybrid. An even number of electrons was relaxed without spin, and then tested for a lower magnetic state in r²SCAN, but not in the hybrids. \"HSE06, relaxed\" is no single point, but has each structure converged again in HSE06. At each charge DFT relaxed starting structures about the site. Where a first round of those gave a form of the wanted sort, with an even number of electrons, a learned potential proposed more. The lowest form of that sort was taken, which needn't be the lowest in the cell. Where hops were searched, it then settled, step by step, into any lower minimum that it reaches with its charge kept, either over less than 0.2 eV or, if that minimum is no hop away, by a way no higher than its lowest hop. The film wasn't annealed about it. At +1 it's the ion F⁻ at the chosen O's site, or within 2.5 Å of it. At −1, r²SCAN searched for a form that traps two further electrons on metals, of which one lies within 4.2 Å of that site or of the ion. Where there is none, or the level (+1/−1) lies over the conduction edge, it's a shallow donor as far as this search shows, and any such trap is at most metastable. Its starts had the ion at or beside its site, so that form and level are for an ion that has had no time to diffuse away. Parting into a neutral vacancy and a distant ion is often lower, and is estimated apart, where both were calculated. That adds the vacancy's formation energy to that of the added ion that is its cell's lowest in r²SCAN, with no interaction or barrier. Charge 0 wasn't searched, since all three traps of one electron that we tested gave it to the band in a larger cell. A hop moves the defect by over 1.5 Å, or changes which anions are bonded to each other. It keeps its charge all the way, and in r²SCAN has a barrier back of at least 0.15 eV. Ways on which the charge leaves for a band weren't aimed at, and don't count. A move of under 2.5 Å counts only if the ion both loses a metal and gains one. Changing places with an O was hardly searched. A hop may only cross the void that it's in, and leaving that can take several times as much, so the lowest doesn't show how mobile it is. Its hops were aimed at places between the film's atoms. Most leave its own site vacant, though an O may move in. Those by way of a second vacancy, which may be far lower, weren't searched. A hop's barrier is r²SCAN's highest saddle over the start, with no zero-point energy or correction for images. Where it has several, those within 0.1 eV of that one were tested too, and some lower ones, as where its prefactor is large. Its rate adds the waiting time over any of them that lengthens the wait by a quarter or more in some method. An untested one may still be the slowest. A rate is along that one way, and counts no time in any minimum but the start. A hop's end may fall further. A single hop may be undone, so these aren't the activation energies of diffusion. Climbing-image nudged elastic bands (NEBs) ran towards the likeliest neighbouring minima. A saddle was sought at each hump, and any that converged was relaxed down both sides, until saddles, or NEBs with no hump, joined the two ends, or a few rounds had run. The lowest hops found are given, with each sort of end in turn. Rates are from harmonic transition-state theory with quantum modes and no thermal expansion, times Skodje and Truhlar's tunnelling factor for a parabolic barrier. A prefactor is one saddle's rate divided by exp(−barrier/kT), so it includes the zero-point energy, which the barrier leaves out. Every method's rate has r²SCAN's prefactor, in which any other mode within 15 cm⁻¹ of zero counts as 15. The modes are the whole cell's, at the lower cutoff. Structures and charges are r²SCAN's. A way that was still unjoined after a few rounds of NEBs was dropped, unless those put it under every joined hop, in which case more were run. In, Ga and Zn count as bonded to O, F or N within 2.65, 2.35 and 2.5 Å, and to Cl within 0.35 more. Two anions are bonded within 2.1 Å, or 2.3 with Cl. A metal's count of O leaves out an added O₂. Its bond to O is broken or made if it passes that length by 0.15 Å on both sides.", "film's_making": "The film is modelled by 6 cubic, periodic and stoichiometric cells of 168 atoms, with no surface and no hydrogen of their own. A learned potential cooled each from a melt, at 10 K/ps from 1,900 to 700 K, at no pressure. 2 more of this film's cells were dropped for beginning to crystallise. r²SCAN relaxed the cells to zero pressure, though a cube keeps a shear stress of about 1 GPa, and aged them: it put a vacancy (neutral, and +2) or a proton at each O, or a hydride beside each metal atom, relaxed, undid that and relaxed again, and kept any form that was over 0.04 eV lower with no O–O or metal–metal bond. A wider search can still find lower ones. A sputtered or ALD film isn't made so, and its structure may differ.", "known_errors": "At 14 sites of seven such defects in two compositions, r²SCAN's search was repeated with about twice the starts and paths. Two, of F and Cl in an O's place, found lower starts and hadn't ended. Of the others' 14 lowest barriers, eight stayed within 0.05 eV, and six fell, by 3 to 23%, so a lower hop is often missed. Converged again in cells four times as large, in r²SCAN at the lower cutoff, 13 barriers moved by 0.06 eV (root mean square; 4% of their mean), and one of them by about 20%. Another, which moves 26 atoms, didn't converge there. At the same structures, 94 r²SCAN barriers, none of them O₂'s, differed in VASP by 0.05 eV (root mean square; 4% of their mean), and the oxide ion's by 9%. Against the RPA at the same structures, 131 barriers of F, Cl, N₂ and the oxide ion differed by 8% in r²SCAN, 4% in HSE06, 5% in DD-PBE0 and 14% in HISS (root mean squares, over their mean of 1.3 eV). These defects' prefactors weren't tested, and nor was the harmonic approximation.", "lab_check": "We know of no measured barrier or rate that is surely this defect's, so these values are unchecked.", "cell": {"atoms": "In40 Ga8 Zn24 O96", "side_Å": 12.97, "film's_density_g/cm³": 6.31}, "site": "cell 2, site 151 (GaZn2), an O that was chosen at random, apart from its cell's others", "charges": [{"charge": "+1", "start": {"it_is": "a fluoride ion", "its_anions": [{"atom": "F", "its_metals_(and_how_many_O_each_has)": "Zn at 1.98 Å (3 O), Zn at 2.02 Å (3 O)", "Bader_charge_e": -0.79}]}, "search": "36 relaxations at neighbouring places, 23 NEBs and 18 saddles, some of which may be the same", "hops": [{"hop": "F changes places with an O", "its_move_Å": 2.75, "its_metals": {"kept": "none", "lost": "Zn2", "gained": "InGa2"}, "from_its_site_at_the_start_and_the_end_Å": [0.2, 2.8], "an_O_ends_within_1_Å_of_where_it_was": true, "saddles_on_the_way": 2, "film's_change": {"furthest_move": "O by 2.85 Å", "move_over_0.5_Å": "8 O, 1 F, 4 Zn, 2 In and 1 Ga", "bonds_broken": "6 In–O, 1 Ga–O and 5 Zn–O", "bonds_made": "4 In–O, 1 Ga–O and 6 Zn–O"}, "saddle": {"its_unstable_mode_moves_most": "O", "its_anions": [{"atom": "F", "its_metals_(and_how_many_O_each_has)": "Ga at 1.86 Å (3 O), Zn at 2.02 Å (3 O)", "Bader_charge_e": -0.79}], "moving_O's_metals": "Ga at 1.83 Å (4 O), Zn at 1.94 Å (4 O), Zn at 2.04 Å (5 O)", "atoms_within_3.5_Å_of_the_moving_O_xyz": "O 0.00 0.00 0.00; Ga 0.81 -0.67 -1.49; Zn -0.72 1.35 1.19; Zn 0.27 -1.59 1.25; F 1.81 1.58 -0.26; O -0.60 -0.24 2.46; O -0.85 -1.02 -2.26; O 1.24 -2.37 -0.81; In -2.11 0.61 -1.87; O -3.09 -0.04 -0.03; Ga 2.92 0.80 1.03; O -1.40 -2.65 1.23; In -2.60 -0.95 1.91; O 2.26 -0.24 -2.53", "imaginary_wavenumber_cm⁻¹": 88}, "end": {"it_is": "a fluoride ion", "its_anions": [{"atom": "F", "its_metals_(and_how_many_O_each_has)": "Ga at 1.94 Å (4 O), Ga at 2.20 Å (4 O), In at 2.39 Å (5 O)", "Bader_charge_e": -0.81}]}, "end_over_the_start_eV": {"r²SCAN": 0.18, "HSE06": 0.37, "DD-PBE0": 0.38, "HISS": 0.56, "HSE06, relaxed": 0.36}, "barrier_eV": {"r²SCAN": 2.54, "HSE06": 2.57, "DD-PBE0": 2.58, "HISS": 2.63, "HSE06, relaxed": 2.55}, "barrier's_range_across_methods": {"eV": 0.09, "percent_of_their_mean": 3}, "zero-point_change_eV": 0.02, "rates": {"100 °C": {"prefactor_THz": 5.0, "log10_of_the_rate_per_second": {"r²SCAN": -21.6, "HSE06": -22.1, "DD-PBE0": -22.1, "HISS": -22.8, "HSE06, relaxed": -21.8}, "range_in_decades": 1.2}, "250 °C": {"prefactor_THz": 5.6, "log10_of_the_rate_per_second": {"r²SCAN": -11.7, "HSE06": -12.0, "DD-PBE0": -12.1, "HISS": -12.6, "HSE06, relaxed": -11.9}, "range_in_decades": 0.9}, "400 °C": {"prefactor_THz": 5.9, "log10_of_the_rate_per_second": {"r²SCAN": -6.2, "HSE06": -6.5, "DD-PBE0": -6.5, "HISS": -6.9, "HSE06, relaxed": -6.3}, "range_in_decades": 0.7}}, "notes": ["Much of the cell rearranges on the way, so its barrier and prefactor may depend strongly on the cell's size."]}], "barriers_of_the_other_hops_that_were_found,_in_r²SCAN_at_the_lower_cutoff_eV": [2.92, 3.04, 3.29, 3.51], "notes": ["While its hops were searched, it settled 0.28 eV under the first search's lowest form, in r²SCAN, and they start from there.", "r²SCAN's search also met a minimum 0.18 eV under the start, with the defect 0.1 Å away and 7 of the atoms moved by over 0.5 Å."]}], "note_on_the_runs": "A run of rough relaxations has up to four, with the time of all and the steps of the longest.", "run_times": ["rough r²SCAN relaxations of a search, in our DFT code, 10 runs (168 atoms): 275 to 972 s each on 4 vCPUs (AMD EPYC).", "rough r²SCAN bands, with their saddles and descents, in our DFT code, 23 runs (168 atoms): 158 to 3,796 s each on 4 vCPUs (AMD EPYC, AMD EPYC 9755, Intel Xeon).", "r²SCAN saddle search and single point, in our DFT code (168 atoms): 277 s on 8 vCPUs (AMD EPYC 9755).", "single points in HSE06, DD-PBE0, HISS, with the search for lower states, in our DFT code, 2 runs (168 atoms): 39 s each on one H100.", "HSE06 saddle search and single point, in our DFT code (168 atoms): 31 s on one H100.", "r²SCAN relaxation and single point, in our DFT code (168 atoms): 225 s on 8 vCPUs (AMD EPYC 9755).", "HSE06 relaxation and single point, in our DFT code (168 atoms): 24 s on one H100.", "the whole cell's rough r²SCAN force constants, by finite differences, in our DFT code, 2 runs (168 atoms): 195 to 198 s each on one H100."]}